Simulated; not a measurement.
{"series": "On chlorinated monoclinic HfO₂(-111), with 9.2 Cl per nm², one Hf atom takes one THF after another", "what_changes": "their number", "about": "These values are gathered from the members' own records, and the series may have further members that aren't given here. A pair of members is compared in the methods that have both. The methods disagree on it if two put it in opposite orders, each by more than any stated margin, and it's otherwise too close to tell if one is within that margin. Signs are counted likewise. A percentage is null where the mean size is within the margin. Agreement between methods doesn't show that they're right.", "quantities": [{"quantity": "the energy to take up the last ligand, in eV", "methods_and_checks": ["A model of a step in thermal atomic layer etching. Materials and reagents are varied systematically, so this pair needn't be a known or workable etch. Each value is the energy of its equation's right side less the left, so a large positive one is a very unfavourable step. What isn't in square brackets is a gas. Each gas is the one written molecule, though some would condense or form dimers, as those of Al and Ga do strongly. Plane-wave PAW DFT, with no zero-point terms. Learned potentials proposed the structures, r²SCAN+rVV10 converged them, and any other method is a single point on those. RPBE has no dispersion term, so can put a state that dispersion binds, as it does a large adsorbed molecule, far too high. This sort of step hasn't been checked against measurements on surfaces. With two or more ligands on the atom, one search alone can miss a far lower form. "], "members": [{"member": "1", "note": "[surface] + THF → [Hf with 1 THF]. It starts from a rebuilt surface, 0.76 eV below the prepared one in r²SCAN+rVV10, in which the Hf atom has already come out onto the surface, 3.2 Å from its site, and has 5 Cl and 1 O as neighbours. Some O and Cl have also changed sites. With 1 THF, 1 of the surface's own O has changed site. That state's energy includes this, on which the methods can differ much. With 1 THF, the Hf atom has moved 4.0 Å from its place in the rebuilt surface, and is already partly removed. THF is tetrahydrofuran. Its own record lists a doubt.", "r²SCAN+rVV10": -0.81, "HSE06-D3(BJ)": -0.68, "rev-vdW-DF2": -0.73, "RPBE": -0.32, "ωB97M-V": -0.75}, {"member": "2", "note": "[Hf with 1 THF] + THF → [Hf with 2 THF]. It starts from a rebuilt surface, 0.76 eV below the prepared one in r²SCAN+rVV10, in which the Hf atom has already come out onto the surface, 3.2 Å from its site, and has 5 Cl and 1 O as neighbours. Some O and Cl have also changed sites. With 1 THF, 1 of the surface's own O has changed site. That state's energy includes this, on which the methods can differ much. With 1 THF, the Hf atom has moved 4.0 Å from its place in the rebuilt surface, and is already partly removed. With 2 THF, 1 of the surface's own O has changed site. That state's energy includes this, on which the methods can differ much. With 2 THF, the Hf atom has moved 5.6 Å from its place in the rebuilt surface, and is already partly removed. THF is tetrahydrofuran. By a learned potential, the surface with 2 THF on its Hf atom is metastable by about 0.2 eV. Its own record lists a doubt.", "r²SCAN+rVV10": -0.73, "HSE06-D3(BJ)": -0.7, "rev-vdW-DF2": -0.64, "ωB97M-V": -0.86}]}, {"quantity": "the energy for the atom to leave with its ligands, in eV", "methods_and_checks": ["A model of a step in thermal atomic layer etching. Materials and reagents are varied systematically, so this pair needn't be a known or workable etch. Each value is the energy of its equation's right side less the left, so a large positive one is a very unfavourable step. What isn't in square brackets is a gas. Each gas is the one written molecule, though some would condense or form dimers, as those of Al and Ga do strongly. Plane-wave PAW DFT, with no zero-point terms. Learned potentials proposed the structures, r²SCAN+rVV10 converged them, and any other method is a single point on those. RPBE has no dispersion term, so can put a state that dispersion binds, as it does a large adsorbed molecule, far too high. This sort of step hasn't been checked against measurements on surfaces. With two or more ligands on the atom, one search alone can miss a far lower form. "], "members": [{"member": "1", "note": "[Hf with 1 THF] → [vacancy] + HfCl₄(THF). It starts from a rebuilt surface, 0.76 eV below the prepared one in r²SCAN+rVV10, in which the Hf atom has already come out onto the surface, 3.2 Å from its site, and has 5 Cl and 1 O as neighbours. Some O and Cl have also changed sites. With 1 THF, 1 of the surface's own O has changed site. That state's energy includes this, on which the methods can differ much. With 1 THF, the Hf atom has moved 4.0 Å from its place in the rebuilt surface, and is already partly removed. Around the vacancy, 1 of the surface's own O has changed site. That state's energy includes this, on which the methods can differ much. Its own record lists a doubt.", "r²SCAN+rVV10": 2.08, "HSE06-D3(BJ)": 2.3, "rev-vdW-DF2": 1.73, "RPBE": 0.03, "ωB97M-V": 2.23}, {"member": "2", "note": "[Hf with 2 THF] → [vacancy] + HfCl₄(THF)₂. It starts from a rebuilt surface, 0.76 eV below the prepared one in r²SCAN+rVV10, in which the Hf atom has already come out onto the surface, 3.2 Å from its site, and has 5 Cl and 1 O as neighbours. Some O and Cl have also changed sites. With 2 THF, 1 of the surface's own O has changed site. That state's energy includes this, on which the methods can differ much. With 2 THF, the Hf atom has moved 5.6 Å from its place in the rebuilt surface, and is already partly removed. Around the vacancy, 1 of the surface's own O has changed site. That state's energy includes this, on which the methods can differ much. By a learned potential, the surface with 2 THF on its Hf atom is metastable by about 0.2 eV. Its own record lists a doubt.", "r²SCAN+rVV10": 1.87, "HSE06-D3(BJ)": 2.15, "rev-vdW-DF2": 1.58, "ωB97M-V": 2.07}]}, {"quantity": "the energy of the whole removal from this site, in eV", "methods_and_checks": ["A model of a step in thermal atomic layer etching. Materials and reagents are varied systematically, so this pair needn't be a known or workable etch. Each value is the energy of its equation's right side less the left, so a large positive one is a very unfavourable step. What isn't in square brackets is a gas. Each gas is the one written molecule, though some would condense or form dimers, as those of Al and Ga do strongly. Plane-wave PAW DFT, with no zero-point terms. Learned potentials proposed the structures, r²SCAN+rVV10 converged them, and any other method is a single point on those. RPBE has no dispersion term, so can put a state that dispersion binds, as it does a large adsorbed molecule, far too high. This sort of step hasn't been checked against measurements on surfaces. With two or more ligands on the atom, one search alone can miss a far lower form. "], "members": [{"member": "1", "note": "[surface] + THF → [vacancy] + HfCl₄(THF). It starts from a rebuilt surface, 0.76 eV below the prepared one in r²SCAN+rVV10, in which the Hf atom has already come out onto the surface, 3.2 Å from its site, and has 5 Cl and 1 O as neighbours. Some O and Cl have also changed sites. Around the vacancy, 1 of the surface's own O has changed site. That state's energy includes this, on which the methods can differ much. Its own record lists a doubt.", "r²SCAN+rVV10": 1.28, "HSE06-D3(BJ)": 1.62, "rev-vdW-DF2": 1.0, "RPBE": -0.3, "ωB97M-V": 1.48}, {"member": "2", "note": "[surface] + 2 THF → [vacancy] + HfCl₄(THF)₂. It starts from a rebuilt surface, 0.76 eV below the prepared one in r²SCAN+rVV10, in which the Hf atom has already come out onto the surface, 3.2 Å from its site, and has 5 Cl and 1 O as neighbours. Some O and Cl have also changed sites. Around the vacancy, 1 of the surface's own O has changed site. That state's energy includes this, on which the methods can differ much. Its own record lists a doubt.", "r²SCAN+rVV10": 0.33, "HSE06-D3(BJ)": 0.77, "rev-vdW-DF2": 0.2}]}]}